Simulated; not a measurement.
{"property": "local vibrational modes of a defect", "host": "zinc-blende GaAs", "formula": "GaAs", "defect": "B on a site of Ga paired with a vacancy of Ga", "symbol": "B_Ga–v_Ga", "charge": "-3", "space_group_of_the_host": "F-43m", "series": ["Local modes of B on a site of Ga paired with another defect, in zinc-blende GaAs", "Local modes of B_Ga–v_Ga in zinc-blende GaAs, by charge", "Local modes of B_Ga–v_Ga(-3) across hosts"], "method": "Every value is calculated by DFT, and not measured, in the plane-wave PAW program VASP 6.6.1, and is in the meta-GGA r²SCAN unless it's under another method's name. The cell has 64 sites, on the lattice of r²SCAN in our DFT code, with a shifted 2×2×2 k-mesh, a cutoff of 500 eV and the PAW files As_GW, B_GW and Ga_d_GW. Its charge has a uniform background, and its forces no correction for that. Each run began with a rough one in PBEsol, from neutral atoms, whose mismatch in charge can set off a BRMIX warning there. The form and spin that it starts from were the lowest at this charge in HSE06, in a search of many sites, shapes and spins in our DFT code, on an earlier build, in which this charge is stable for some Fermi levels. That leaves out states whose carrier spreads into the host's bands. Such a search misses a lower form in about 4% of cases. r²SCAN relaxed that start, and moved the light atom (B#1) by ±0.02 Å along three axes. The other force constants began as the perfect supercell's in r²SCAN, with guessed springs for new bonds. Those that a local mode needs were then calculated, by further moves along it, until at least 95% of it lay along calculated moves. That analysis is by our own code. To compare methods, r²SCAN, the screened hybrid HSE06 and the GGAs PBEsol and RPBE were each set to relax the defect in a cell of 64 sites with one k-point, and to move it there along the highest of those modes, up to three (only the highest of a degenerate set), allowing for a small change in their shape. All keep that one lattice. Each method's own would change its values. There is no dispersion term, spin–orbit coupling, temperature or zero-point expansion of the lattice.", "lab_check": "For modes of heavier atoms, r²SCAN passed a check against 45 measured lines in semiconductors, with none in an oxide. It found no mode for one. Its harmonic values of the rest were 2.0% off on average and 9% at worst, and its changes between defects in one host were 8% off, with the right sign in 269 of the 270 that were over 3%. HSE06 was about 2% off, and PBEsol and RPBE 3 to 4% too low. Over both H and heavier atoms, 45 isotope shifts were 4.6% off. Most of the measured lines were read in abstracts, reviews and tables, and no mode in a gap of the host's bands was among them.", "known_error": "No larger cell was tried in this host. In silicon, a cell of this size with this k-mesh mostly gave wavenumbers up to 3% lower than one of 216 sites, and another structure for H beside Pt or Ag. Harder PAW files at 950 eV changed 115 defects' modes by 0.5% on average and 7% at most. Moving every atom changed three defects' by at most 0.2%. A mode near a band's edge can count as local in one cell and not in another, and one can be missed if it's weakly localised, above all in a gap, or if it lies mostly on a displaced neighbour. Under 1,000 cm⁻¹ HSE06's values, which come from its forces, are now and then rough. ", "definitions": "A local mode here lies outside the perfect crystal's phonon bands (over 1% above their top, or in a gap and 2.5% clear of them), and has at least 30% of its kinetic energy on the light atoms and their neighbours. The defect's other atoms may have modes of their own, which are given apart, and only where they were calculated and lie over 2% above the bands. The point group is that of the atoms within about 3 Å of the defect, to 0.05 Å. Modes that it makes degenerate are given as one, at their mean, since the cell's shape and its k-points can split them, and can lower the point group too. Wavenumbers are harmonic unless they're called anharmonic, and are for each element's commonest isotope. Whether a mode shows in infrared absorption or Raman scattering isn't calculated. A light atom's force constants and own wavenumbers are with every other atom held, along its three principal axes, and aren't lines of a spectrum. Its quartiles are those of the wavenumbers among which its kinetic energy along that axis is shared once all atoms move. Inside the host's bands these are rough, since they rest mostly on the perfect crystal's force constants, and are no sharp lines. A small v is a vacancy.", "structure_in_r²SCAN": {"shape": "One B lies on a 4-fold site of Ga, with 4 As at 2.14 to 2.21 Å. A 4-fold site of Ga is empty, 4.02 Å from the B.", "point_group": "Cs", "atoms_Å": {"B#1": "0.000 0.000 0.000", "As#2": "1.030 1.325 1.324", "As#3": "1.208 -1.268 -1.269", "As#4": "-1.311 -1.242 1.270", "As#5": "-1.311 1.270 -1.241"}, "largest_force_left_eV/Å": 0.005}, "electrons_in_r²SCAN": {"net_spin_μB": 0, "least_gap_within_one_spin_at_the_k_point_eV": 1.26, "energies_of_other_net_spins_above_it_unrelaxed_with_64_sites_and_one_k_point_eV": {"2 μB": 1.31}}, "top_of_the_host's_phonon_bands_in_r²SCAN": "285 cm⁻¹, from the force constants of a perfect cell of 216 sites. Those lack the long-range field of the longest longitudinal optical waves, which may lie higher, or in a gap. Without that field a gap among the optical bands can also close, and a mode in it then isn't listed.", "local_modes": [{"r²SCAN_wavenumber_cm⁻¹": 526, "degeneracy": 1, "lies": "85% above the host's phonon bands", "shares_of_its_kinetic_energy": {"B#1": 0.94, "As#2": 0.04}, "moves_for_a_longest_of_1": {"B#1": "-0.11 -0.70 -0.70", "As#2": "0.03 0.05 0.05"}, "changes_of_bonds_with_those_moves": {"B#1–As#2": 1.0, "B#1–As#3": -0.81}, "direction_of_B#1's_move": "7° from a ⟨110⟩ direction", "isotopes_in_r²SCAN": [{"change": "¹⁰B in place of ¹¹B at B#1", "wavenumber_cm⁻¹": 550, "shift_cm⁻¹": 23.9}], "by_method_with_64_sites_and_one_k_point_cm⁻¹": {"r²SCAN": 540, "HSE06": 564, "PBEsol": 546, "RPBE": 550}, "methods'_range_as_%_of_their_mean": 4.4}, {"r²SCAN_wavenumber_cm⁻¹": 466, "degeneracy": 1, "lies": "64% above the host's phonon bands", "shares_of_its_kinetic_energy": {"B#1": 0.94, "As#3": 0.02}, "moves_for_a_longest_of_1": {"B#1": "-0.99 0.08 0.08", "As#3": "0.05 -0.02 -0.02"}, "changes_of_bonds_with_those_moves": {"B#1–As#2": 0.4, "B#1–As#3": 0.7, "B#1–As#5": -0.63, "B#1–As#4": -0.63}, "direction_of_B#1's_move": "6° from a ⟨100⟩ direction", "isotopes_in_r²SCAN": [{"change": "¹⁰B in place of ¹¹B at B#1", "wavenumber_cm⁻¹": 488, "shift_cm⁻¹": 21.3}], "by_method_with_64_sites_and_one_k_point_cm⁻¹": {"r²SCAN": 473, "HSE06": 492, "PBEsol": 477, "RPBE": 492}, "methods'_range_as_%_of_their_mean": 4.1}, {"r²SCAN_wavenumber_cm⁻¹": 449, "degeneracy": 1, "lies": "58% above the host's phonon bands", "shares_of_its_kinetic_energy": {"B#1": 0.93, "As#4": 0.02, "As#5": 0.02}, "moves_for_a_longest_of_1": {"B#1": "0.00 0.71 -0.71", "As#4": "-0.02 -0.04 0.04", "As#5": "0.02 -0.04 0.04"}, "changes_of_bonds_with_those_moves": {"B#1–As#5": -0.86, "B#1–As#4": 0.86}, "direction_of_B#1's_move": "0° from a ⟨110⟩ direction", "isotopes_in_r²SCAN": [{"change": "¹⁰B in place of ¹¹B at B#1", "wavenumber_cm⁻¹": 470, "shift_cm⁻¹": 20.4}], "by_method_with_64_sites_and_one_k_point_cm⁻¹": {"r²SCAN": 440, "HSE06": 461, "PBEsol": 452, "RPBE": 459}, "methods'_range_as_%_of_their_mean": 4.5}], "light_atoms_in_r²SCAN": [{"atom": "B#1", "neighbours_Å": {"As#2": 2.138, "As#3": 2.162, "As#5": 2.207, "As#4": 2.208}, "principal_axes": [{"axis": "-0.13 -0.70 -0.70", "force_constant_eV/Å²": 10.5, "own_wavenumber_cm⁻¹": 510, "quartiles_cm⁻¹": [530, 530, 530]}, {"axis": "-0.99 0.09 0.09", "force_constant_eV/Å²": 8.31, "own_wavenumber_cm⁻¹": 453, "quartiles_cm⁻¹": [470, 470, 470]}, {"axis": "0.00 -0.71 0.71", "force_constant_eV/Å²": 7.7, "own_wavenumber_cm⁻¹": 436, "quartiles_cm⁻¹": [450, 450, 450]}]}], "bonds_by_method_with_64_sites_and_one_k_point_Å": {"mean from B#1 to As#2, As#3, As#5 and As#4": {"r²SCAN": 2.176, "HSE06": 2.167, "PBEsol": 2.165, "RPBE": 2.163}}, "host_crystal": {"primitive_cell_Å": ["2.8340 -2.8341 0.0000", "-2.8340 0.0000 -2.8340", "2.8340 2.8341 0.0000"], "supercell_matrices": {"64 sites": [[2, 4, 2], [2, 0, 2], [2, 0, -2]]}}, "run_times": ["r²SCAN relaxation, force constants and local modes, in VASP, in the small cell, on a 2×2×2 k-mesh (63 atoms): 2,801 s on 32 vCPUs (AMD EPYC).", "r²SCAN relaxation and displacements, in VASP, in the small cell (63 atoms): 872 s on 16 vCPUs (AMD EPYC).", "HSE06 relaxation and displacements, in VASP, in the small cell (63 atoms): 2,570 s on 32 vCPUs (Intel Xeon).", "PBEsol relaxation and displacements, in VASP, in the small cell (63 atoms): 303 s on 16 vCPUs (AMD EPYC).", "RPBE relaxation and displacements, in VASP, in the small cell (63 atoms): 319 s on 16 vCPUs (AMD EPYC).", "r²SCAN single point at another spin, in VASP, in the small cell (63 atoms): 115 s on 32 vCPUs (AMD EPYC)."]}